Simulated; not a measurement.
{"formula": "Sr2P3", "space_group": "Pnna", "property": "plasma frequency and Fermi velocity", "method": {"name": "r²SCAN", "program": "The DFT code and BoltzTraP2 26.3.1", "known_error": "In our tests on 28 metals, its plasma frequencies missed the measured ones by 13% in the median and were mostly too high, most of all in the magnets Fe and FeSn, at 1.7 and 2.6 times the measured."}, "notes": ["BoltzTraP2 interpolated the bands from 544 irreducible k-points. The sums over the Fermi surface are at 300 K, without spin–orbit coupling. The plasma frequency is Drude's, unscreened. All electrons are taken to have one mean free path λ, which isn't calculated. Correlations that make electrons heavier are left out."], "structure": {"cell": {"a": 13.704, "b": 5.99, "c": 5.995}, "sites": [["Sr", "4c", 0.25, 0, 0.0078], ["Sr", "4d", -0.0011, 0.25, 0.25], ["P", "4d", 0.4066, 0.25, 0.25], ["P", "8e", 0.1702, 0.0202, 0.5192]], "relaxed_in": "r²SCAN", "starting_structure": "a guess, made by putting other elements into another crystal's structure, and relaxing or resizing it with learned potentials"}, "values": {"plasma_frequency_eV": 2.86, "rms_fermi_velocity_1e5_m_per_s": 5.13, "resistivity_times_mean_free_path_1e-16_ohm_m2": 32.6, "lowest_plasma_frequency_eV": 0.76, "highest_plasma_frequency_eV": 3.71, "resistivity_times_mean_free_path_along_best_axis_1e-16_ohm_m2": 20.6, "resistivity_times_mean_free_path_along_worst_axis_1e-16_ohm_m2": 289}, "ground_state": {"method": "r²SCAN", "program": "dft", "energy_above_hull_meV_per_atom": 132, "magnetic_order": "none"}, "notes_on_the_results": {"notes": ["The plasma frequency is 3.71 eV along b, 3.18 along c and 0.76 along a, with a root mean square of 2.86. On their own k-mesh, these sums have 0.29 states per eV and atom at the Fermi level.", "The resistivity times λ is 20.6 × 10⁻¹⁶ Ω m² along b, 25.1 along c and 289 along a, with a harmonic mean of 32.6.", "The remaining notes are on the crystal's structure and ground state.", "Another structure of this formula, one built by analogy with a form of Sr₂Sb₃, in space group P2_1/c, lies 99 meV per atom below the crystal."]}, "run_times": {"this_property": ["r²SCAN single point with band energies, 7 runs (20 atoms, 100 k-points): from 15 s (bands at 40 k-points) to 42 s (bands at 544 k-points) on 16 vCPUs, summing to 3.2 min.", "BoltzTraP2, band interpolation and Boltzmann transport, 4 runs (20 atoms, 6 bands): from 3 s (40 irreducible k-points) to 3 s (544 irreducible k-points) on 4 vCPUs (Intel Xeon), summing to 12 s.", "Together these used 52 vCPU-minutes."]}}